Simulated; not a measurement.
{"material": "P6₃/mmc WSe₂(0001) on Fm-3m CaF₂(111)", "family": "junctions of semiconductors and insulators", "design": {"substrate": "CaF2", "film": "WSe2", "fit": 1}, "method": "One abrupt interface between two stoichiometric slabs in vacuum, at 0 K, with the film strained to the substrate. Indices are on the axes of each space group's standard setting. Each crystal was relaxed beforehand in r²SCAN+rVV10 in VASP. The learned potential PET-MAD ranked its faces and endings, and with D3 chose the arrangement, and but for magnetic metals and some other magnets set the film's thinning and inner displacements and each slab's far face, which DFT holds as they are. r²SCAN+rVV10 in our DFT code (PAW, 480 eV, dipole correction) relaxed up to 6 Å on each side of the interface, and the same atoms of each slab alone, for up to three pairs of endings. The values are those of the pair with the highest work of separation less the cost of its two cuts, which is the potential's less what the bare slabs gain in DFT. Band edges are those of the unstrained bulk crystals in HSE06, plus any spin–orbit shift from r²SCAN in VASP, lined up by the atoms' potentials in each slab's middle, and followed to the interface along any field there.", "check_against_measurements": {"summary": "The valence offsets were compared with published measurements on 103 pairs, whatever face was measured, and the conduction offsets on 40, many of them derived from measured gaps. They were 0.91 and 0.93 eV off (root mean square). Half of the valence offsets were within 0.38 eV, but 19 missed by over 1 eV, and the worst by 3.9 eV. Sorted afterwards, those with a face that is said to be made neutral by a partly filled plane, or with a warning of a field, did no better than predicting no change, and those with a gap of over 6 eV were about 1.2 eV off. The work and the dipole are unchecked. About a fifth of the library was added after this comparison: most of its magnets, ordered alloys and semimetals, every crystal of over 24 atoms, and those with Pr, Nd or a noble gas.", "properties": {"valence offset": {"bar": "missed, with a mean error in a change of 0.92 eV, against a bar of 0.35 and 1.76 for predicting no change", "least_change_taken_as_resolved": "0.95 eV"}, "conduction offset": {"bar": "missed, with a mean error in a change of 0.70 eV, against a bar of 0.35 and 1.42 for predicting no change", "least_change_taken_as_resolved": "0.95 eV"}}}, "known_limit": "Our DFT code often warns that a k-mesh, which is shifted off Γ, lacks the crystal's symmetry. For 107 bulk crystals with that warning, the HSE06 gaps were within 0.1 eV of VASP's. Its effect on the slabs is untested.", "warnings": ["Nothing tests how far the two crystals would react in time, or whether this interface could be grown. Other faces, endings or oxygen contents can give very different values."], "substrate": {"formula": "CaF2", "space_group": "Fm-3m", "lattice_lengths_A": [5.427, 5.427, 5.427], "face": "(111)", "cells_in_the_ending": 1, "outer_planes_before_relaxing": "F, Ca at 0.8 Å, F at 1.6 Å", "on_the_relaxed_bare_face": "each element's outermost atom lies at a depth of 0.0 Å for F and 0.8 Å for Ca", "hse06_gap_eV": 9.49, "r2scan_rvv10_gap_without_spin_orbit_coupling_eV": 7.94, "spin_orbit_coupling_included": false, "bare_ionisation_energy_eV": 9.66, "bare_electron_affinity_eV": 0.16}, "film": {"formula": "WSe2", "space_group": "P6_3/mmc", "lattice_lengths_A": [3.299, 3.299, 13.083], "face": "(0001)", "cells_in_the_ending": 1, "outer_planes_before_relaxing": "Se, W at 1.7 Å", "on_the_relaxed_bare_face": "each element's outermost atom lies at a depth of 0.0 Å for Se and 1.7 Å for W", "note": "The lattice lengths are the unstrained crystal's, and the bare levels the strained film's.", "hse06_gap_eV": 1.42, "r2scan_rvv10_gap_without_spin_orbit_coupling_eV": 1.12, "spin_orbit_coupling_included": true, "bare_ionisation_energy_eV": 5.15, "bare_electron_affinity_eV": 3.74}, "fit": "4 cells of WSe₂(0001) on 3 of CaF₂(111), with [2-1-10] along [1-21], in 38.3 Å² and 102 atoms; the film is strained by +0.7% and +0.7% in the plane and +0.0% along its normal", "values": {"valence_offset_eV": 4.5, "conduction_offset_eV": -3.58, "work_of_separation_J_per_m2": 0.25, "shortest_distance_across_A": 3.18, "interface_dipole_eV": -0.0, "alignment": "straddling (type I), with the lower conduction edge in WSe₂ and the higher valence edge in WSe₂"}, "standard_errors": {}, "definitions": {"valence_offset_eV": "The film's valence edge less the substrate's.", "conduction_offset_eV": "The film's conduction edge less the substrate's.", "work_of_separation_J_per_m2": "The energy to part the interface into two relaxed slabs, with the film still strained.", "shortest_distance_across_A": "The shortest distance between an atom of the substrate and one of the film.", "interface_dipole_eV": "How far joining raises the film's levels against the substrate's, from where a common vacuum level puts them."}, "search": ["the learned potential PET-MAD, with D3's dispersion, relaxed 32 placings, and has a work of separation of 0.28 J/m² for this one", "CaF₂ ends, before relaxing and in one cell of its face, in F, Ca at 0.8 Å, F at 1.6 Å", "WSe₂ ends, before relaxing and in one cell of its face, in Se, W at 1.7 Å"], "other_endings": [], "bonding": "shortest distance across 3.18 Å (Se–F, the film's atom first); contacts within 1.17 times their covalent radii and 0.7 Å of both atoms' shortest: none", "structure": {"cell_A": [[0.0, 6.647, 0.0], [-5.756, -3.323, 0.0], [0.0, 0.0, 57.6]], "symbols": "F Ca F F Ca F F Ca F F Ca F F Ca F F Ca F F Ca F F Ca F F Ca F F Ca F F Ca F F Ca F F Ca F F Ca F F Ca F F Ca F F Ca F F Ca F Se W Se Se W Se Se W Se Se W Se Se W Se Se W Se Se W Se Se W Se Se W Se Se W Se Se W Se Se W Se Se W Se Se W Se Se W Se Se W Se", "substrate_atoms": 54, "positions_from_the_learned_potential_A": [[-3.83, 0.0, 7.11], [-1.92, 1.11, 7.92], [-3.83, 2.22, 8.71], [-1.92, 1.11, 10.25], [-3.84, 2.21, 11.04], [-3.84, -0.0, 11.82], [-3.84, 2.22, 13.4], [-3.84, 0.0, 14.18], [-1.92, 1.11, 14.96], [-3.84, 0.0, 16.53], [-1.92, 1.11, 17.31], [-3.84, 2.22, 18.1], [-1.92, 1.11, 19.68], [-3.84, 2.22, 20.44], [-3.84, -0.0, 21.25], [-3.84, 2.21, 22.8], [-3.84, 0.0, 23.56], [-1.92, 1.13, 24.4], [-5.75, 3.33, 7.11], [-3.84, 4.43, 7.92], [-5.75, -1.11, 8.71], [-3.84, 4.43, 10.25], [-0.0, 2.21, 11.04], [-5.76, 3.32, 11.82], [-5.76, -1.11, 13.4], [0.0, 0.0, 14.18], [-3.84, 4.43, 14.96], [0.0, 0.0, 16.53], [-3.84, 4.43, 17.31], [-5.76, -1.11, 18.1], [-3.84, -2.21, 19.68], [-0.0, 2.22, 20.44], [-0.0, 0.0, 21.25], [-5.75, -1.1, 22.8], [-0.0, 0.0, 23.56], [-3.85, 4.41, 24.4], [-1.91, 3.33, 7.11], [-5.75, 1.11, 7.92], [-1.91, 5.54, 8.71], [-5.76, 1.11, 10.25], [-1.92, -1.11, 11.04], [-1.92, 3.32, 11.82], [-1.92, 5.54, 13.4], [-1.92, 3.32, 14.18], [-5.76, 1.11, 14.96], [-1.92, 3.32, 16.53], [-5.76, 1.11, 17.31], [-1.92, 5.54, 18.1], [-5.76, 1.11, 19.68], [-1.92, -1.11, 20.44], [-1.92, 3.33, 21.25], [-1.92, -1.1, 22.81], [-1.92, 3.33, 23.56], [-5.74, 1.11, 24.42], [-3.14, 0.46, 50.49], [-4.1, 2.12, 48.83], [-3.14, 0.46, 47.18], [-4.1, 2.11, 43.86], [-3.14, 0.45, 42.2], [-4.1, 2.12, 40.54], [-3.14, 0.46, 37.32], [-4.1, 2.12, 35.66], [-3.14, 0.46, 34.0], [-4.09, 2.1, 30.66], [-3.13, 0.44, 29.01], [-4.09, 2.1, 27.36], [-3.14, 3.78, 50.49], [-4.1, -1.2, 48.83], [-3.14, 3.78, 47.18], [-4.1, -1.21, 43.86], [-3.14, 3.78, 42.2], [-4.1, -1.21, 40.54], [-3.14, 3.78, 37.32], [-4.1, -1.21, 35.66], [-3.14, 3.78, 34.0], [-4.09, -1.22, 30.66], [-3.14, 3.76, 29.01], [-4.09, -1.22, 27.36], [-0.26, 2.12, 50.49], [-1.22, 3.78, 48.83], [-0.26, 2.12, 47.18], [-1.22, 3.78, 43.86], [-0.26, 2.12, 42.2], [-1.22, 3.78, 40.54], [-0.26, 2.12, 37.32], [-1.22, 3.78, 35.66], [-0.26, 2.12, 34.0], [-1.22, 3.76, 30.66], [-0.26, 2.1, 29.01], [-1.22, 3.75, 27.36], [-0.26, 5.44, 50.49], [-1.22, 0.46, 48.83], [-0.26, 5.44, 47.18], [-1.22, 0.45, 43.86], [-0.26, 5.44, 42.2], [-1.22, 0.45, 40.54], [-0.26, 5.44, 37.32], [-1.22, 0.45, 35.66], [-0.26, 5.44, 34.0], [-1.21, 0.43, 30.66], [-0.25, 5.42, 29.01], [-1.21, 0.43, 27.36]], "relaxed_positions_A": [[-3.83, 0.0, 7.11], [-1.92, 1.11, 7.92], [-3.83, 2.22, 8.71], [-1.92, 1.11, 10.25], [-3.84, 2.21, 11.04], [-3.84, -0.0, 11.82], [-3.84, 2.22, 13.4], [-3.84, 0.0, 14.18], [-1.92, 1.11, 14.96], [-3.84, 0.0, 16.53], [-1.92, 1.11, 17.31], [-3.84, 2.22, 18.1], [-1.92, 1.11, 19.66], [-3.84, 2.22, 20.44], [-3.84, -0.0, 21.23], [-3.84, 2.21, 22.77], [-3.84, 0.0, 23.56], [-1.93, 1.12, 24.34], [-5.75, 3.33, 7.11], [-3.84, 4.43, 7.92], [-5.75, -1.11, 8.71], [-3.84, 4.43, 10.25], [-0.0, 2.21, 11.04], [-5.76, 3.32, 11.82], [-5.76, -1.11, 13.4], [0.0, 0.0, 14.18], [-3.84, 4.43, 14.96], [0.0, 0.0, 16.53], [-3.84, 4.43, 17.31], [-5.76, -1.11, 18.1], [-3.84, -2.22, 19.66], [-0.0, 2.22, 20.44], [-0.0, 0.0, 21.23], [-5.76, -1.11, 22.78], [-0.0, -0.0, 23.57], [-3.84, 4.41, 24.35], [-1.91, 3.33, 7.11], [-5.75, 1.11, 7.92], [-1.91, 5.54, 8.71], [-5.76, 1.11, 10.25], [-1.92, -1.11, 11.04], [-1.92, 3.32, 11.82], [-1.92, 5.54, 13.4], [-1.92, 3.32, 14.18], [-5.76, 1.11, 14.96], [-1.92, 3.32, 16.53], [-5.76, 1.11, 17.31], [-1.92, 5.54, 18.1], [-5.76, 1.11, 19.66], [-1.92, -1.11, 20.45], [-1.92, 3.33, 21.23], [-1.92, -1.11, 22.78], [-1.92, 3.32, 23.57], [-5.75, 1.11, 24.36], [-3.13, 0.45, 50.41], [-4.09, 2.11, 48.75], [-3.13, 0.45, 47.1], [-4.1, 2.11, 43.78], [-3.14, 0.45, 42.12], [-4.1, 2.11, 40.47], [-3.14, 0.45, 37.24], [-4.1, 2.11, 35.58], [-3.14, 0.45, 33.92], [-4.09, 2.11, 30.68], [-3.13, 0.45, 29.02], [-4.09, 2.11, 27.36], [-3.13, 3.78, 50.41], [-4.09, -1.21, 48.75], [-3.13, 3.78, 47.1], [-4.1, -1.21, 43.78], [-3.14, 3.77, 42.12], [-4.1, -1.21, 40.47], [-3.14, 3.77, 37.24], [-4.1, -1.21, 35.58], [-3.14, 3.77, 33.92], [-4.09, -1.21, 30.68], [-3.14, 3.78, 29.02], [-4.09, -1.2, 27.36], [-0.25, 2.11, 50.41], [-1.22, 3.78, 48.75], [-0.26, 2.11, 47.1], [-1.22, 3.77, 43.78], [-0.26, 2.11, 42.12], [-1.22, 3.77, 40.47], [-0.26, 2.11, 37.24], [-1.22, 3.77, 35.58], [-0.26, 2.11, 33.92], [-1.22, 3.77, 30.68], [-0.26, 2.11, 29.02], [-1.22, 3.77, 27.36], [-0.25, 5.44, 50.41], [-1.22, 0.45, 48.75], [-0.26, 5.44, 47.1], [-1.22, 0.45, 43.78], [-0.26, 5.43, 42.12], [-1.22, 0.45, 40.47], [-0.26, 5.43, 37.24], [-1.22, 0.45, 35.58], [-0.26, 5.43, 33.92], [-1.21, 0.45, 30.68], [-0.25, 5.43, 29.02], [-1.2, 0.44, 27.36]], "largest_force_eV_per_A": 0.024}, "run_times": ["structure search with the learned potential PET-MAD and D3 (102 atoms): 213 s on 16 vCPUs (AMD EPYC).", "r²SCAN+rVV10 potentials and edges of a bulk crystal in our DFT code, 2 runs (3 to 6 atoms): 6 to 9 s each on 16 vCPUs (AMD EPYC, Intel Xeon).", "HSE06 band edges of a bulk crystal in our DFT code, 2 runs (3 to 6 atoms): 5 to 15 s each on 16 vCPUs (AMD EPYC, Intel Xeon).", "r²SCAN+rVV10 relaxation of a slab in our DFT code, 3 runs (48 to 102 atoms): 82 to 597 s each on 16 vCPUs (AMD EPYC, Intel Xeon).", "r²SCAN+rVV10 single point of a slab in our DFT code, 3 runs (48 to 102 atoms): 22 to 248 s each on 16 vCPUs (AMD EPYC)."]}